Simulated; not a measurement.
{"material": "amorphous Si₈₃La₁₇ oxynitride with 20% N", "family": "silicate, aluminate and oxynitride glasses", "design": {"Al": 0, "Mg": 0, "Sr": 0, "La": 17, "Y": 0, "Sc": 0, "Ta": 0, "Ti": 0, "nitrogen": 20}, "nominal_atomic_percent": {"Si": 30.28, "La": 6.2, "O": 50.81, "N": 12.7}, "method": "One small cell of this glass, which a learned potential quenched from the melt. r²SCAN in the DFT code relaxed the atoms without spin, in a cell whose volume the potential had set, and HSE06 was run on the result. A gap lies between a cell's highest filled and lowest empty levels at Γ, so tail and defect states count. The formation energy is from the elements' crystals and O₂ and N₂ molecules, with no correction. The quench is many orders of magnitude faster than any real melt's, and the glass has no hydrogen or pores, so a deposited film may be denser or lighter. This composition may crystallise, unmix or lose nitrogen when it is really melted.", "check_against_measurements": "None of these values has been checked against measurements.", "atoms_in_the_cell": {"La": 5, "N": 11, "O": 41, "Si": 25}, "shows_crystalline_order": false, "formation_energy_ev_per_atom": -2.558, "r2scan_gap_ev": 3.211, "hse06_gap_ev": 4.223, "relaxation": {"converged": true, "steps": 7, "energy_change_ev": -0.129, "largest_force_left_ev_per_angstrom": 0.043}, "structure_from_the_learned_potential": {"cubic_cell_side_angstrom": 10.489, "positions_angstrom": {"La": [[0.395, 2.245, 0.694], [0.204, 4.76, 7.798], [7.339, 7.715, 10.322], [4.394, 4.584, 1.614], [7.582, 1.425, 3.773]], "N": [[5.71, 9.364, 9.708], [1.825, 8.673, 2.009], [10.302, 6.563, 1.615], [2.149, 0.185, 6.94], [4.942, 9.757, 6.844], [0.153, 2.28, 7.628], [8.622, 9.156, 8.583], [6.644, 0.483, 1.303], [6.773, 3.688, 2.406], [3.415, 8.225, 8.438], [8.399, 0.83, 6.439]], "O": [[4.379, 9.327, 1.478], [3.364, 6.952, 0.401], [1.123, 9.767, 4.416], [6.084, 0.093, 4.502], [2.017, 7.996, 6.093], [4.066, 7.107, 2.776], [3.978, 3.524, 10.15], [7.142, 5.944, 6.226], [4.162, 0.962, 0.114], [4.267, 1.647, 8.035], [2.202, 6.19, 8.223], [1.094, 7.646, 10.085], [5.539, 8.088, 4.717], [7.458, 2.868, 10.391], [0.595, 10.456, 9.177], [9.775, 9.062, 0.588], [0.83, 4.685, 5.649], [0.694, 4.544, 10.251], [2.107, 1.918, 9.269], [0.868, 0.682, 2.09], [5.791, 5.715, 3.799], [4.22, 6.42, 6.447], [9.012, 4.57, 1.201], [9.198, 6.073, 9.437], [10.226, 9.278, 6.498], [7.507, 8.909, 6.127], [8.446, 3.608, 7.135], [5.801, 4.53, 7.501], [3.13, 0.438, 3.33], [5.921, 7.37, 8.12], [6.931, 3.665, 5.033], [6.656, 7.653, 2.175], [8.477, 5.463, 3.685], [9.692, 2.691, 5.026], [8.978, 0.889, 10.108], [8.861, 1.875, 1.866], [0.268, 4.195, 3.087], [3.917, 3.019, 3.14], [1.743, 2.445, 4.418], [6.541, 5.388, 0.328], [4.011, 1.6, 5.481]], "Si": [[5.636, 7.298, 3.336], [9.301, 2.176, 6.615], [0.51, 8.079, 1.081], [7.347, 4.137, 0.899], [3.408, 8.091, 1.666], [7.823, 1.427, 0.66], [9.682, 5.325, 2.642], [5.29, 10.332, 0.528], [9.604, 9.934, 9.634], [1.736, 10.168, 2.97], [5.716, 6.151, 7.065], [3.747, 2.079, 9.518], [8.676, 9.72, 6.964], [3.255, 1.901, 4.066], [1.219, 1.077, 8.119], [7.115, 4.312, 6.535], [2.981, 7.221, 7.103], [2.544, 7.259, 9.502], [10.043, 5.575, 0.186], [0.578, 3.517, 4.6], [7.003, 4.674, 3.712], [5.027, 8.829, 8.322], [3.862, 0.658, 6.793], [6.061, 9.389, 5.552], [1.249, 9.472, 6.0]]}}, "structure_relaxed_by_dft": {"cubic_cell_side_angstrom": 10.489, "positions_angstrom": {"La": [[0.384, 2.191, 0.705], [0.219, 4.739, 7.812], [7.335, 7.732, 10.368], [4.414, 4.573, 1.592], [7.585, 1.439, 3.805]], "N": [[5.709, 9.377, 9.716], [1.829, 8.673, 1.993], [10.289, 6.563, 1.604], [2.151, 0.2, 6.928], [4.957, 9.758, 6.825], [0.148, 2.278, 7.634], [8.608, 9.176, 8.588], [6.657, 0.473, 1.309], [6.755, 3.678, 2.395], [3.416, 8.256, 8.44], [8.385, 0.831, 6.416]], "O": [[4.386, 9.34, 1.487], [3.389, 6.983, 0.386], [1.097, 9.742, 4.42], [6.095, 0.059, 4.46], [2.016, 7.997, 6.087], [4.059, 7.115, 2.779], [3.972, 3.538, 10.113], [7.15, 5.97, 6.245], [4.183, 0.994, 0.117], [4.296, 1.618, 8.029], [2.199, 6.215, 8.22], [1.088, 7.607, 10.081], [5.534, 8.067, 4.736], [7.452, 2.853, 10.392], [0.603, 10.454, 9.186], [9.778, 9.042, 0.58], [0.87, 4.689, 5.666], [0.707, 4.536, 10.262], [2.125, 1.911, 9.254], [0.805, 0.638, 2.128], [5.77, 5.705, 3.788], [4.22, 6.407, 6.47], [9.01, 4.586, 1.196], [9.197, 6.062, 9.428], [10.229, 9.309, 6.532], [7.516, 8.898, 6.12], [8.455, 3.618, 7.127], [5.816, 4.538, 7.513], [3.1, 0.425, 3.329], [5.919, 7.382, 8.124], [6.923, 3.691, 5.042], [6.652, 7.656, 2.192], [8.458, 5.461, 3.665], [9.701, 2.701, 5.038], [8.998, 0.885, 10.132], [8.867, 1.899, 1.872], [0.271, 4.229, 3.121], [3.877, 2.988, 3.083], [1.731, 2.432, 4.413], [6.536, 5.37, 0.319], [4.011, 1.598, 5.457]], "Si": [[5.631, 7.29, 3.342], [9.3, 2.165, 6.611], [0.51, 8.065, 1.071], [7.345, 4.122, 0.89], [3.424, 8.1, 1.661], [7.833, 1.425, 0.681], [9.668, 5.323, 2.629], [5.297, 10.354, 0.535], [9.607, 9.935, 9.629], [1.715, 10.149, 2.981], [5.721, 6.156, 7.082], [3.758, 2.082, 9.498], [8.653, 9.732, 6.973], [3.24, 1.891, 4.049], [1.226, 1.08, 8.124], [7.131, 4.334, 6.54], [2.99, 7.248, 7.107], [2.551, 7.273, 9.496], [10.039, 5.564, 0.173], [0.579, 3.523, 4.623], [6.988, 4.669, 3.699], [5.036, 8.852, 8.326], [3.871, 0.652, 6.774], [6.077, 9.385, 5.531], [1.242, 9.474, 6.009]]}}, "run_times": ["a learned potential's quench at 7 K/ps in LAMMPS, 4 melts to a run, 4 runs (400 to 403 atoms): 3,292 to 4,931 s each on 4 vCPUs (AMD EPYC, Intel Xeon).", "a learned potential's quench of 6 small cells in LAMMPS (82 atoms): 225 s on 4 vCPUs (AMD EPYC).", "r²SCAN relaxation, 6 runs (77 to 82 atoms): 25 to 45 s each on 16 vCPUs (AMD EPYC, Intel Xeon).", "r²SCAN single point, 6 runs (77 to 82 atoms): 5 to 6 s each on 16 vCPUs (AMD EPYC).", "HSE06 single point, 6 runs (77 to 82 atoms): 11 to 46 s each on 16 vCPUs (AMD EPYC, Intel Xeon)."]}